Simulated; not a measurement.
{"formula": "Ca(AsF6)F", "space_group": "P-1", "property": "dielectric response", "method": {"name": "r²SCAN perturbation theory, at 0 K", "program": "dft", "known_error": "In our tests against measurements, in r²SCAN, electronic permittivities of main-group and closed-shell compounds were typically 4% too high (65 crystals), and static ones under 20 were 4% off (85, mostly measured at room temperature)."}, "notes": ["The indices and the reflectance, at normal incidence, hold well below the gap and above the vibrations, and the polarisability is by Clausius and Mossotti's relation. A single permittivity is a mean over directions, and the single index and the reflectance follow from the mean electronic permittivity. The principal indices are listed lowest first, and the birefringence is their spread.", "Tensors have x along a and y in the plane of a and b, and a Born tensor is that of the atom at its site's listed position, with a row for each direction of the field. An element's sites are numbered in the structure's order.", "The listed frequencies are harmonic, at Γ and transverse, with each degenerate set given once. Stability away from Γ wasn't calculated.", "The remaining notes are on the crystal's structure and ground state.", "The gap of a halide in r²SCAN is typically 25 to 35% too narrow, by our tests."], "values": {"static_permittivity": 5.86, "electronic_permittivity": 2.1, "ionic_permittivity": 3.76, "refractive_index": 1.45, "principal_refractive_indices": [1.44, 1.455, 1.457], "birefringence": 0.017, "reflectance_below_the_gap": 0.034, "electronic_polarisability_Å3_per_formula_unit": 7.25, "static_permittivity_tensor": [[5.98, -0.03, 0.42], [-0.03, 5.62, 0.12], [0.42, 0.12, 5.99]], "electronic_permittivity_tensor": [[2.1, -0.02, -0.01], [-0.02, 2.1, -0.01], [-0.01, -0.01, 2.12]], "born_charges_e": [{"site": "Ca", "mean": 2.47, "tensor": [[2.41, -0.09, 0], [-0.12, 2.47, -0.07], [-0.06, -0.07, 2.53]]}, {"site": "As", "mean": 4.02, "tensor": [[3.92, -0.18, 0.04], [-0.13, 4.11, 0.11], [0.11, 0.11, 4.03]]}, {"site": "F1", "mean": -0.81, "tensor": [[-0.9, -0.13, 0.19], [-0.12, -0.66, 0.1], [0.17, 0.09, -0.87]]}, {"site": "F2", "mean": -0.95, "tensor": [[-0.81, 0.42, -0.07], [0.38, -1.4, 0.11], [-0.05, 0.11, -0.65]]}, {"site": "F3", "mean": -0.94, "tensor": [[-0.74, -0.1, -0.28], [-0.1, -0.77, -0.31], [-0.28, -0.33, -1.31]]}, {"site": "F4", "mean": -1.16, "tensor": [[-1.48, -0.02, 0.02], [-0.02, -0.95, 0.18], [0.01, 0.18, -1.05]]}, {"site": "F5", "mean": -0.79, "tensor": [[-0.93, -0.18, 0.21], [-0.17, -0.72, 0.1], [0.19, 0.1, -0.71]]}, {"site": "F6", "mean": -0.94, "tensor": [[-0.73, 0.34, 0.04], [0.34, -1.43, -0.13], [0.04, -0.11, -0.65]]}, {"site": "F7", "mean": -0.9, "tensor": [[-0.73, -0.06, -0.16], [-0.07, -0.64, -0.09], [-0.12, -0.08, -1.32]]}], "infrared_active_frequencies_cm-1": [77, 89, 98, 135, 148, 159, 216, 247, 252, 257, 266, 318, 353, 355, 369, 380, 392, 404, 571, 582, 650, 655, 686, 744], "permittivity_that_each_adds": [0.53, 0.26, 0.01, 0.05, 0.34, 0.1, 0.85, 0.07, 0.13, 0.3, 0.12, 0.42, 0.0, 0.02, 0.1, 0.05, 0.03, 0.04, 0.0, 0.0, 0.13, 0.13, 0.0, 0.06], "other_optical_frequencies_cm-1": [67, 94, 98, 111, 118, 142, 158, 162, 189, 236, 255, 257, 272, 300, 316, 356, 368, 377, 393, 405, 415, 544, 585, 655, 669, 689, 757], "highest_polar_longitudinal_frequency_cm-1": 784}, "structure": {"cell": {"a": 4.507, "b": 7.399, "c": 7.159, "alpha": 75.01, "beta": 85.72, "gamma": 78.1}, "sites": [["Ca", "2i", 0.2203, 0.1572, 0.3344], ["As", "2i", 0.3224, 0.3141, 0.8113], ["F", "2i", 0.057, 0.1927, 0.9435], ["F", "2i", 0.0772, 0.5324, 0.8036], ["F", "2i", 0.1729, 0.3059, 0.5955], ["F", "2i", 0.2663, 0.9025, 0.593], ["F", "2i", 0.4119, 0.5635, 0.3111], ["F", "2i", 0.4314, 0.9023, 0.1898], ["F", "2i", 0.4622, 0.3114, 0.0337]], "relaxed_in": "r²SCAN", "starting_structure": "a guess, made by putting other elements into another crystal's structure, and relaxing or resizing it with learned potentials"}, "ground_state": {"method": "r²SCAN", "program": "dft", "energy_above_hull_meV_per_atom": 4, "magnetic_order": "none"}, "notes_on_the_results": {"notes": ["Of the 3.76 that the ions add to the mean permittivity, 0.85 comes from the vibration at 216 cm⁻¹ (kinetic energy 54% F and 45% Ca), 0.53 from that at 77 cm⁻¹ (53% Ca and 38% F) and 0.42 from that at 318 cm⁻¹ (72% F and 23% Ca). The polar vibrations' mean frequency, weighted by what each adds and taken over inverse squares, is 144 cm⁻¹.", "The lowest optical vibration's kinetic energy is 60% F and 40% As, and the highest one's 70% F and 29% As.", "The structure's symmetry forbids piezoelectricity."]}, "run_times": {"this_property": ["r²SCAN DFPT Γ-point phonons, permittivity and Born charges with their ground state (18 atoms, 45 k-points, further k-points of its own for the field's response): 75 s on 16 vCPUs (Intel Xeon)."]}}